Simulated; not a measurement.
{"series": "Adsorption of water and the alcohols, ROH, on Pt(111), with a quarter layer of O in fcc hollows (2×2)", "what_changes": "the group R", "about": "These values are gathered from the members' own records, and the series may have further members that aren't given here. A pair of members is compared in the methods that have both. The methods disagree on it if two put it in opposite orders, each by more than any stated margin, and it's otherwise too close to tell if one is within that margin. Signs are counted likewise. A percentage is null where the mean size is within the margin. Agreement between methods doesn't show that they're right.", "quantities": [{"quantity": "adsorption energy, in eV", "methods_and_checks": ["Plane-wave PAW DFT, with one adsorbate in a periodic slab's cell. A learned potential proposed the poses, r²SCAN+rVV10 relaxed the best, and the other functionals took its lowest structure, which they relaxed again on metals and left as it was elsewhere, so another form may be lower in them. Each value is for the lowest structure found in which the adsorbate stays whole, counted from the clean slab and the free adsorbate, and is negative for binding. A member that reacted in every start, or in effect in its lowest structure, is missing. Reactions weren't searched for and no barrier was calculated, so a member with no remark on a lower product may be only metastable too. Members can also differ in their cell, as each one's coverage shows, and unlike surfaces in their slab's thickness and in how fully they're ended."], "members": [{"member": "H2O", "note": "0.9 per nm²; O bonded to the surface's Pt at 2.32 Å; its class is unchecked against measurements", "r²SCAN+rVV10": -0.62, "rev-vdW-DF2": -0.48, "vdW-DF2": -0.36, "RPBE": -0.09}, {"member": "MeOH", "note": "0.9 per nm²; O bonded to the surface's Pt at 2.28 Å, hydrogen-bonded; its class is unchecked against measurements", "r²SCAN+rVV10": -0.78, "rev-vdW-DF2": -0.63, "vdW-DF2": -0.52, "RPBE": -0.08}, {"member": "EtOH", "note": "0.9 per nm²; O bonded to the surface's Pt at 2.29 Å, hydrogen-bonded; its class is unchecked against measurements", "r²SCAN+rVV10": -0.88, "rev-vdW-DF2": -0.71, "vdW-DF2": -0.58}], "agreement": {"margin": 0.05, "all methods": {"on_each_member's_sign": {"agree": 3, "disagree": 0}, "on_each_pair's_order": {"agree": 2, "disagree": 0, "too_close_to_tell": 1}}, "rev-vdW-DF2 against r²SCAN+rVV10": {"on_each_member's_sign": {"agree": 3, "disagree": 0}, "on_each_pair's_order": {"agree": 3, "disagree": 0}, "mean_difference": 0.153, "mean_absolute_difference_as_percent_of_the_mean_size": 20.2, "mean_absolute_difference_in_changes_between_members_as_percent_of_their_mean_size": 11.5}, "vdW-DF2 against r²SCAN+rVV10": {"on_each_member's_sign": {"agree": 3, "disagree": 0}, "on_each_pair's_order": {"agree": 3, "disagree": 0}, "mean_difference": 0.273, "mean_absolute_difference_as_percent_of_the_mean_size": 36.0, "mean_absolute_difference_in_changes_between_members_as_percent_of_their_mean_size": 15.4}, "RPBE against r²SCAN+rVV10": {"on_each_member's_sign": {"agree": 2, "disagree": 0}, "on_each_pair's_order": {"agree": 0, "disagree": 0, "too_close_to_tell": 1}, "mean_difference": 0.615, "mean_absolute_difference_as_percent_of_the_mean_size": 87.9, "mean_absolute_difference_in_changes_between_members_as_percent_of_their_mean_size": 106.2}}}]}